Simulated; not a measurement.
{"material": "C2/m SrBi₂O₄(100) on C2/m Ga₄GeO₈(001)", "family": "junctions of semiconductors and insulators", "design": {"substrate": "Ga4GeO8", "film": "SrBi2O4", "fit": 1}, "method": "One abrupt interface between two stoichiometric slabs in vacuum, at 0 K, with the film strained to the substrate. Indices are on the axes of each space group's standard setting. Each crystal was relaxed beforehand in r²SCAN+rVV10 in VASP. The learned potential PET-MAD ranked its faces and endings, and with D3 chose the arrangement, and but for magnetic metals and some other magnets set the film's thinning and inner displacements and each slab's far face, which DFT holds as they are. r²SCAN+rVV10 in our DFT code (PAW, 480 eV, dipole correction) relaxed up to 6 Å on each side of the interface, and the same atoms of each slab alone, for up to three pairs of endings. The values are those of the pair with the highest work of separation less the cost of its two cuts, which is the potential's less what the bare slabs gain in DFT. Band edges are those of the unstrained bulk crystals in HSE06, plus any spin–orbit shift from r²SCAN in VASP, lined up by the atoms' potentials in each slab's middle, and followed to the interface along any field there.", "check_against_measurements": {"summary": "The valence offsets were compared with published measurements on 103 pairs, whatever face was measured, and the conduction offsets on 40, many of them derived from measured gaps. They were 0.91 and 0.93 eV off (root mean square). Half of the valence offsets were within 0.38 eV, but 19 missed by over 1 eV, and the worst by 3.9 eV. Sorted afterwards, those with a face that is said to be made neutral by a partly filled plane, or with a warning of a field, did no better than predicting no change, and those with a gap of over 6 eV were about 1.2 eV off. The work and the dipole are unchecked. About a fifth of the library was added after this comparison: most of its magnets, ordered alloys and semimetals, every crystal of over 24 atoms, and those with Pr, Nd or a noble gas.", "properties": {"valence offset": {"bar": "missed, with a mean error in a change of 0.92 eV, against a bar of 0.35 and 1.76 for predicting no change", "least_change_taken_as_resolved": "0.95 eV"}, "conduction offset": {"bar": "missed, with a mean error in a change of 0.70 eV, against a bar of 0.35 and 1.42 for predicting no change", "least_change_taken_as_resolved": "0.95 eV"}}}, "known_limit": "Our DFT code often warns that a k-mesh, which is shifted off Γ, lacks the crystal's symmetry. For 107 bulk crystals with that warning, the HSE06 gaps were within 0.1 eV of VASP's. Its effect on the slabs is untested.", "warnings": ["Nothing tests how far the two crystals would react in time, or whether this interface could be grown. Other faces, endings or oxygen contents can give very different values."], "substrate": {"formula": "Ga4GeO8", "space_group": "C2/m", "lattice_lengths_A": [12.183, 3.007, 9.402], "face": "(001)", "cells_in_the_ending": 1, "outer_planes_before_relaxing": "O, Ga at 0.8 Å, GaO at 1.3 Å, O at 1.9 Å", "on_the_relaxed_bare_face": "each element's outermost atom lies at a depth of 0.0 Å for O, 0.9 Å for Ga and 3.5 Å for Ge", "hse06_gap_eV": 4.25, "r2scan_rvv10_gap_without_spin_orbit_coupling_eV": 3.02, "spin_orbit_coupling_included": true, "bare_ionisation_energy_eV": 9.16, "bare_electron_affinity_eV": 4.91}, "film": {"formula": "SrBi2O4", "space_group": "C2/m", "lattice_lengths_A": [19.207, 4.337, 6.036], "face": "(100)", "cells_in_the_ending": 1, "outer_planes_before_relaxing": "BiO₂, Bi at 0.4 Å, O at 1.9 Å, O at 2.5 Å", "on_the_relaxed_bare_face": "each element's outermost atom lies at a depth of 0.0 Å for Bi, 0.3 Å for O and 3.0 Å for Sr", "note": "The lattice lengths are the unstrained crystal's, and the bare levels the strained film's.", "hse06_gap_eV": 3.53, "r2scan_rvv10_gap_without_spin_orbit_coupling_eV": 2.99, "spin_orbit_coupling_included": true, "bare_ionisation_energy_eV": 5.42, "bare_electron_affinity_eV": 1.89}, "fit": "2 cells of SrBi₂O₄(100) on 3 of Ga₄GeO₈(001), with [01-1] along [1-30], in 55.0 Å² and 173 atoms; the film is strained by +4.0% and +0.9% in the plane and −1.7% along its normal", "values": {"valence_offset_eV": 3.02, "conduction_offset_eV": 2.31, "work_of_separation_J_per_m2": 0.39, "shortest_distance_across_A": 3.11, "interface_dipole_eV": -0.71, "alignment": "staggered (type II), with the lower conduction edge in Ga₄GeO₈ and the higher valence edge in SrBi₂O₄"}, "standard_errors": {}, "definitions": {"valence_offset_eV": "The film's valence edge less the substrate's.", "conduction_offset_eV": "The film's conduction edge less the substrate's.", "work_of_separation_J_per_m2": "The energy to part the interface into two relaxed slabs, with the film still strained.", "shortest_distance_across_A": "The shortest distance between an atom of the substrate and one of the film.", "interface_dipole_eV": "How far joining raises the film's levels against the substrate's, from where a common vacuum level puts them."}, "search": ["the learned potential PET-MAD, with D3's dispersion, relaxed 32 placings, and has a work of separation of 0.45 J/m² for this one", "Ga₄GeO₈ ends, before relaxing and in one cell of its face, in O, Ga at 0.8 Å, GaO at 1.3 Å, O at 1.9 Å", "SrBi₂O₄ ends, before relaxing and in one cell of its face, in BiO₂, Bi at 0.4 Å, O at 1.9 Å, O at 2.5 Å"], "other_endings": [], "bonding": "shortest distance across 3.11 Å (Bi–O, the film's atom first); contacts within 1.17 times their covalent radii and 0.7 Å of both atoms' shortest: none", "structure": {"cell_A": [[4.511, 6.091, 0.0], [-4.511, 6.091, 0.0], [0.0, 0.0, 56.0]], "symbols": "O Ga O Ga O O Ge O O Ga O Ga O O Ga O Ga O O Ge O O Ga O Ga O O Ga O Ga O O Ge O O Ga O Ga O O Ga O Ga O O Ge O O Ga O Ga O O Ga O Ga O O Ge O O Ga O Ga O O Ga O Ga O O Ge O O Ga O Ga O O Ga O Ga O O Ge O O Ga O Ga O O Ga O Ga O O Ge O O Ga O Ga O O Ga O Ga O O Ge O O Ga O Ga O Bi O O Bi O O Sr Sr O O Bi O O Bi Bi O O Bi O O Sr Sr O O Bi O O Bi Bi O O Bi O O Sr Sr O O Bi O O Bi Bi O O Bi O O Sr Sr O O Bi O O Bi", "substrate_atoms": 117, "positions_from_the_learned_potential_A": [[0.0, 7.39, 7.61], [0.0, 8.87, 8.64], [0.0, 10.8, 8.32], [-3.01, 5.84, 8.53], [1.5, 8.74, 9.7], [-0.0, 6.48, 10.37], [1.5, 7.49, 11.12], [-0.0, 8.53, 11.73], [1.5, 6.68, 12.78], [0.0, 9.44, 13.29], [-3.01, 4.36, 13.47], [-0.0, 6.26, 13.9], [-0.0, 8.18, 14.67], [-0.0, 12.14, 15.26], [1.5, 7.96, 16.03], [1.5, 9.86, 16.46], [-0.0, 10.87, 16.64], [-0.0, 7.54, 17.15], [-0.0, 11.74, 18.27], [-0.0, 6.77, 18.81], [1.5, 7.89, 19.35], [-3.01, 6.0, 20.47], [1.5, 8.76, 20.98], [-0.0, 9.78, 21.15], [-0.0, 11.67, 21.59], [1.5, 7.5, 22.36], [-3.01, 5.36, 22.94], [-0.0, 7.28, 23.72], [-0.0, 9.18, 24.15], [-3.01, 4.1, 24.33], [1.5, 6.96, 24.92], [-3.01, 5.02, 25.9], [-1.5, 6.07, 26.5], [-0.0, 7.05, 27.3], [-0.0, 10.88, 27.94], [-0.0, 7.7, 29.11], [1.51, 8.83, 29.34], [-3.01, 4.66, 29.0], [0.01, 6.15, 30.04], [-3.0, 7.39, 7.61], [1.5, 2.78, 8.64], [1.5, 4.7, 8.32], [3.01, 5.84, 8.53], [-1.5, 8.74, 9.7], [-3.01, 6.48, 10.37], [-1.5, 7.49, 11.12], [1.5, 2.44, 11.73], [-1.5, 6.68, 12.78], [1.5, 3.35, 13.29], [3.01, 4.36, 13.47], [-3.01, 6.26, 13.9], [1.5, 2.09, 14.67], [1.5, 6.04, 15.26], [-1.5, 7.96, 16.03], [-1.5, 9.86, 16.46], [1.5, 4.78, 16.64], [-3.01, 7.54, 17.15], [1.5, 5.65, 18.27], [-3.01, 6.77, 18.81], [-1.5, 7.89, 19.35], [3.01, 6.0, 20.47], [-1.5, 8.76, 20.98], [1.5, 3.68, 21.15], [1.5, 5.58, 21.59], [-1.5, 7.5, 22.36], [3.01, 5.36, 22.94], [-3.01, 7.28, 23.72], [1.5, 3.09, 24.15], [3.01, 4.1, 24.33], [-1.5, 6.96, 24.92], [3.01, 5.02, 25.9], [0.0, 12.15, 26.5], [-3.01, 7.05, 27.29], [1.5, 4.79, 27.94], [-3.01, 7.69, 29.1], [-1.51, 8.83, 29.34], [3.0, 4.66, 29.0], [-3.0, 6.14, 30.04], [3.01, 7.39, 7.61], [-1.5, 2.78, 8.64], [-1.5, 4.7, 8.32], [0.0, 5.84, 8.53], [0.0, 2.65, 9.7], [3.01, 6.48, 10.37], [-0.0, 1.4, 11.12], [-1.5, 2.44, 11.73], [0.0, 0.59, 12.78], [-1.5, 3.35, 13.29], [-0.0, 4.36, 13.47], [3.01, 6.26, 13.9], [-1.5, 2.09, 14.67], [-1.5, 6.04, 15.26], [-0.0, 1.87, 16.03], [-0.0, 3.77, 16.46], [-1.5, 4.78, 16.64], [3.01, 7.54, 17.15], [-1.5, 5.65, 18.27], [3.01, 6.77, 18.81], [-0.0, 1.8, 19.35], [0.0, 6.0, 20.47], [0.0, 2.67, 20.98], [-1.5, 3.68, 21.15], [-1.5, 5.58, 21.59], [-0.0, 1.41, 22.36], [-0.0, 5.36, 22.94], [3.01, 7.28, 23.72], [-1.5, 3.09, 24.15], [-0.0, 4.1, 24.33], [0.0, 0.86, 24.92], [0.0, 5.02, 25.9], [1.5, 6.07, 26.5], [3.01, 7.05, 27.29], [-1.5, 4.79, 27.94], [3.01, 7.69, 29.1], [-0.0, 2.74, 29.32], [-0.0, 4.67, 28.99], [3.02, 6.14, 30.04], [0.0, 12.01, 48.39], [-2.24, 6.49, 48.12], [0.01, 1.92, 48.01], [-2.25, 8.63, 48.02], [0.01, 11.28, 46.51], [2.26, 8.64, 46.01], [-2.25, 6.22, 45.35], [0.01, 9.38, 44.94], [0.01, 0.89, 44.27], [-2.25, 4.33, 43.77], [0.01, 0.87, 42.26], [-2.25, 7.59, 42.19], [0.01, 9.11, 42.12], [2.26, 3.61, 41.87], [-2.25, 6.6, 39.01], [0.01, 1.1, 38.75], [-2.25, 8.72, 38.69], [0.01, 9.35, 38.62], [2.26, 5.88, 37.11], [0.01, 9.33, 36.62], [0.0, 0.87, 35.86], [-2.26, 4.0, 35.5], [-2.22, 7.68, 34.9], [0.0, 11.11, 34.35], [2.23, 7.62, 32.88], [0.01, 2.13, 32.98], [-2.25, 3.69, 32.74], [0.0, 10.36, 32.47], [0.0, 5.92, 48.39], [2.27, 6.49, 48.12], [0.01, 8.02, 48.01], [2.26, 8.63, 48.02], [0.01, 5.19, 46.51], [-2.25, 8.64, 46.01], [2.26, 6.22, 45.35], [0.01, 3.29, 44.94], [0.01, 6.99, 44.27], [2.26, 4.33, 43.77], [0.01, 6.96, 42.26], [2.26, 7.59, 42.19], [0.01, 3.02, 42.12], [-2.25, 3.61, 41.87], [2.26, 6.6, 39.01], [0.01, 7.2, 38.75], [2.26, 8.72, 38.69], [0.01, 3.26, 38.62], [-2.25, 5.88, 37.11], [0.01, 3.25, 36.62], [0.0, 6.93, 35.91], [2.27, 4.0, 35.5], [2.24, 7.68, 34.9], [0.0, 5.03, 34.36], [-2.23, 7.62, 32.88], [0.01, 8.26, 32.88], [2.27, 3.69, 32.74], [0.0, 4.21, 32.5]], "relaxed_positions_A": [[0.0, 7.39, 7.61], [0.0, 8.87, 8.64], [0.0, 10.8, 8.32], [-3.01, 5.84, 8.53], [1.5, 8.74, 9.7], [-0.0, 6.48, 10.37], [1.5, 7.49, 11.12], [-0.0, 8.53, 11.73], [1.5, 6.68, 12.78], [0.0, 9.44, 13.29], [-3.01, 4.36, 13.47], [0.0, 6.26, 13.9], [0.0, 8.18, 14.67], [0.0, 12.14, 15.26], [1.5, 7.96, 16.03], [1.5, 9.86, 16.46], [0.0, 10.87, 16.64], [0.0, 7.54, 17.15], [0.0, 11.74, 18.27], [0.0, 6.77, 18.81], [1.5, 7.89, 19.35], [-3.01, 6.0, 20.47], [1.5, 8.76, 20.98], [0.0, 9.78, 21.15], [0.0, 11.67, 21.59], [1.5, 7.5, 22.36], [-3.01, 5.36, 22.94], [0.0, 7.28, 23.72], [0.0, 9.18, 24.15], [-3.01, 4.1, 24.33], [1.5, 6.95, 24.89], [-3.01, 5.03, 25.88], [-1.5, 6.08, 26.51], [0.0, 7.07, 27.26], [0.0, 10.91, 27.93], [0.0, 7.73, 29.1], [1.51, 8.85, 29.29], [-3.01, 4.66, 29.0], [0.0, 6.18, 30.02], [-3.0, 7.39, 7.61], [1.5, 2.78, 8.64], [1.5, 4.7, 8.32], [3.01, 5.84, 8.53], [-1.5, 8.74, 9.7], [-3.01, 6.48, 10.37], [-1.5, 7.49, 11.12], [1.5, 2.44, 11.73], [-1.5, 6.68, 12.78], [1.5, 3.35, 13.29], [3.01, 4.36, 13.47], [-3.01, 6.26, 13.9], [1.5, 2.09, 14.67], [1.5, 6.04, 15.26], [-1.5, 7.96, 16.03], [-1.5, 9.86, 16.46], [1.5, 4.78, 16.64], [-3.01, 7.54, 17.15], [1.5, 5.65, 18.27], [-3.01, 6.77, 18.81], [-1.5, 7.89, 19.35], [3.01, 6.0, 20.47], [-1.5, 8.76, 20.98], [1.5, 3.68, 21.15], [1.5, 5.58, 21.59], [-1.5, 7.5, 22.36], [3.01, 5.36, 22.94], [-3.01, 7.28, 23.72], [1.5, 3.09, 24.15], [3.01, 4.1, 24.33], [-1.5, 6.95, 24.89], [3.01, 5.03, 25.88], [0.0, 12.16, 26.5], [-3.01, 7.06, 27.26], [1.5, 4.83, 27.94], [-3.01, 7.71, 29.08], [-1.51, 8.85, 29.29], [3.01, 4.66, 29.0], [-3.01, 6.17, 30.02], [3.01, 7.39, 7.61], [-1.5, 2.78, 8.64], [-1.5, 4.7, 8.32], [0.0, 5.84, 8.53], [0.0, 2.65, 9.7], [3.01, 6.48, 10.37], [-0.0, 1.4, 11.12], [-1.5, 2.44, 11.73], [0.0, 0.59, 12.78], [-1.5, 3.35, 13.29], [0.0, 4.36, 13.47], [3.01, 6.26, 13.9], [-1.5, 2.09, 14.67], [-1.5, 6.04, 15.26], [0.0, 1.87, 16.03], [0.0, 3.77, 16.46], [-1.5, 4.78, 16.64], [3.01, 7.54, 17.15], [-1.5, 5.65, 18.27], [3.01, 6.77, 18.81], [0.0, 1.8, 19.35], [0.0, 6.0, 20.47], [0.0, 2.67, 20.98], [-1.5, 3.68, 21.15], [-1.5, 5.58, 21.59], [0.0, 1.41, 22.36], [0.0, 5.36, 22.94], [3.01, 7.28, 23.72], [-1.5, 3.09, 24.15], [0.0, 4.1, 24.33], [0.0, 0.86, 24.89], [0.0, 5.04, 25.88], [1.5, 6.08, 26.51], [3.01, 7.06, 27.26], [-1.5, 4.83, 27.94], [3.01, 7.71, 29.08], [-0.0, 2.75, 29.27], [0.0, 4.67, 29.01], [3.01, 6.17, 30.02], [0.0, 12.01, 48.31], [-2.24, 6.49, 48.05], [0.01, 1.92, 47.94], [-2.25, 8.63, 47.94], [0.01, 11.28, 46.43], [2.26, 8.64, 45.94], [-2.25, 6.22, 45.27], [0.01, 9.38, 44.87], [0.01, 0.89, 44.2], [-2.25, 4.33, 43.69], [0.01, 0.87, 42.18], [-2.25, 7.59, 42.11], [0.01, 9.11, 42.05], [2.26, 3.61, 41.8], [-2.25, 6.6, 38.93], [0.01, 1.1, 38.68], [-2.25, 8.72, 38.61], [0.0, 9.35, 38.54], [2.26, 5.88, 37.03], [0.01, 9.34, 36.53], [0.01, 0.85, 35.85], [-2.26, 3.99, 35.45], [-2.23, 7.67, 34.84], [0.01, 11.13, 34.24], [2.25, 7.62, 32.83], [0.01, 2.14, 32.88], [-2.25, 3.69, 32.66], [0.0, 10.34, 32.38], [0.0, 5.92, 48.31], [2.27, 6.49, 48.05], [0.01, 8.02, 47.94], [2.26, 8.63, 47.94], [0.01, 5.19, 46.43], [-2.25, 8.64, 45.94], [2.26, 6.22, 45.27], [0.01, 3.29, 44.87], [0.01, 6.99, 44.2], [2.26, 4.33, 43.69], [0.01, 6.96, 42.18], [2.26, 7.59, 42.11], [0.01, 3.02, 42.05], [-2.25, 3.61, 41.8], [2.26, 6.6, 38.93], [0.01, 7.2, 38.68], [2.26, 8.72, 38.61], [0.0, 3.26, 38.54], [-2.25, 5.88, 37.03], [0.01, 3.25, 36.53], [0.01, 6.92, 35.88], [2.27, 3.99, 35.45], [2.24, 7.67, 34.84], [0.01, 5.04, 34.26], [-2.23, 7.62, 32.83], [0.01, 8.26, 32.8], [2.26, 3.69, 32.66], [0.01, 4.22, 32.42]], "largest_force_eV_per_A": 0.062}, "run_times": ["structure search with the learned potential PET-MAD and D3 (173 atoms): 305 s on 16 vCPUs (Intel Xeon).", "r²SCAN+rVV10 potentials and edges of a bulk crystal in our DFT code, 2 runs (13 to 14 atoms): 9 to 10 s each on 16 vCPUs (AMD EPYC, Intel Xeon).", "HSE06 band edges of a bulk crystal in our DFT code, 2 runs (13 to 14 atoms): 13 s each on 16 vCPUs (AMD EPYC, Intel Xeon).", "r²SCAN+rVV10 relaxation of a slab in our DFT code, 3 runs (56 to 173 atoms): 43 to 305 s each on 16 vCPUs (AMD EPYC).", "r²SCAN+rVV10 single point of a slab in our DFT code, 3 runs (56 to 173 atoms): 46 to 249 s each on 16 vCPUs (AMD EPYC, Intel Xeon)."]}